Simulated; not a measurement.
{"formula": "KLuTa6Cl18", "space_group": "R3", "property": "Bader charges", "method": {"name": "r²SCAN, with Bader's analysis of the density", "program": "our DFT code", "known_error": "In our tests on over 100 crystals, our DFT code's and VASP's mean charges of an element differed by 0.01 e in the median, and by about 0.3 e at most, in perchlorates, where our DFT code's match a calculation with all the electrons."}, "notes": ["Sites are numbered by element in the order of the structure's list, and are given only where an element's atoms differ by 0.05 e or more.", "A Bader charge is not an oxidation state: in a salt it's usually smaller, and in an alloy it also counts how the atoms share the space.", "Our own script averages the atoms' charges, and gives any maximum of the density on a bond between two like atoms of a non-metal or metalloid to those atoms.", "The values leave out spin–orbit coupling.", "The remaining notes are on the crystal's structure and ground state.", "The gap of a halide in r²SCAN is typically 25 to 35% too narrow, by our tests.", "With spin–orbit coupling a gap in r²SCAN is usually too narrow, so it needn't be nearer the real one than the gap without."], "values": {"mean_charges_e": {"K": 0.9, "Lu": 2.16, "Ta": 1.44, "Cl": -0.65}, "charges_of_unlike_sites_e": {"Cl1": -0.7, "Cl2": -0.62, "Cl3": -0.6, "Cl4": -0.72, "Cl5": -0.62, "Cl6": -0.62}, "mean_basin_volumes_Å3": {"K": 23.2, "Lu": 13.5, "Ta": 13.8, "Cl": 27.6}}, "structure": {"cell": {"a": 9.332, "c": 25.333}, "sites": [["K", "3a", 0, 0, 0.0033], ["Lu", "3a", 0, 0, 0.2795], ["Ta", "9b", 0.0428, 0.1951, 0.8269], ["Ta", "9b", 0.1819, 0.7106, 0.4013], ["Cl", "9b", 0.0203, 0.2373, 0.2217], ["Cl", "9b", 0.0518, 0.2336, 0.6701], ["Cl", "9b", 0.0514, 0.2514, 0.4481], ["Cl", "9b", 0.1177, 0.6913, 0.0064], ["Cl", "9b", 0.1337, 0.7172, 0.7799], ["Cl", "9b", 0.1514, 0.718, 0.5581]], "relaxed_in": "r²SCAN", "starting_structure": "a guess, made by putting other elements into another crystal's structure, and relaxing or resizing it with learned potentials"}, "ground_state": {"method": "r²SCAN", "program": "our DFT code", "energy_above_hull_meV_per_atom": 0, "magnetic_order": "none"}, "notes_on_the_results": {"notes": ["The basins leave out 3% of the cell, where the density is under 0.001 electrons per bohr³."]}, "run_times": {"this_property": ["Our DFT code, r²SCAN single point with Bader charges (26 atoms, 4×4×4 k-mesh): 32 s on 16 vCPUs (Intel Xeon)."]}}